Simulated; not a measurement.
{"property": "nucleation of a metal on a surface: a small cluster, flat against heaped", "metal": "Mo", "atoms": 2, "substrate": "monolayer h-BN", "series": ["Mo clusters on monolayer h-BN, by the number of atoms", "Clusters of 2 atoms on monolayer h-BN, by the metal", "Clusters of 2 Mo atoms, by the substrate"], "slab": "It's one free-standing layer. Its cell has 50 atoms.", "method": "Plane-wave PAW DFT, with a dipole correction, a 2×2 k-mesh and 0.03 eV of Gaussian smearing, from which the energies are extrapolated to none. r²SCAN+rVV10 (cutoff 510 eV) chose the structures. PBEsol (510 eV) and rev-vdW-DF2 (510 eV) relaxed those again wherever they give a value, with no wider search. Each of these has its own lattice constant. HSE06+D3(BJ) (510 eV) gives single points on r²SCAN+rVV10's structures. In the DFT code each final energy had a search for lower electronic states with collinear spins, which doesn't try every magnetic order. There is no spin–orbit, zero-point or thermal term, and no vibrations were calculated. The free atom is in each method's lowest state, which needn't be the real atom's.", "search": "The learned potentials PET-MAD-S v1.6.0 and PET-OMat-S v1.0.0 (with D3) and a third one relaxed 350 random, grown and altered starts, and any that split or came within 4.3 Å of its periodic image was dropped. r²SCAN+rVV10 at 450 eV on a 1×1 k-mesh shifted off Γ began to relax 10 of their low structures, and went on with 6, of which 3 had the full settings. A potential also chose some of the relaxations' steps, but every structure here ends on DFT's own forces (at most 0.06 eV/Å, or 0.08 in the other relaxed methods).", "definitions": "A cluster is heaped if an atom sits on top of others, or stands over 1.2 Å above one and clearly further from the slab, so an upright one counts. Any other is called flat, and can be tilted, puckered or even three-dimensional. Either may be a saddle. One under which a bond of the slab has parted counts apart, as reacted. Reactions, alloying and defects weren't searched for. But for their difference, the energies are of the lower of flat and heaped, and a positive binding is a gain.", "known_errors": "This method missed our own marks against measurements. In r²SCAN+rVV10, dimers' binding on metals had a median error of 47% (0.09 eV; always guessing the measured median gives 34%), too strong in 6 of 14, with the right sign in 10 of 11 changes over 0.1 eV. Lone atoms' binding, nearly all on metals, had a median error of 26% (0.53 eV; always guessing the measured median gives 15%), too strong in 21 of 26, with the right sign in 48 of 62 changes over 0.1 eV. Whether the flat cluster of six is the lower gave the observed wetting in 50 of 59 pairs, and wrongly said 'wets' in 9 and 'does not wet' in 0, while guessing that metals alone are wetted gets 50. No nitride, silica or passivated face was among these. A search of twice the effort from another seed, on 25 random pairs of this sort, ended over 0.1 eV lower for 8 of 129 structures and as much higher for 1 (by at most 1.2 eV, or 11% of that one's binding against free atoms). It found 6 forms that the first hadn't, and missed 3. With a denser mesh (and a metal one layer thicker) or a wider sheet, the binding per atom of 12 clusters of four against free atoms moved by at most 0.09 eV (2%). Heaped less flat moved by at most 0.11 eV (10% of its mean size), but for one case whose new search missed the lowest heap, by 2.0 eV.", "note": "Its flat form's atoms differ in height by 1.0 Å, so that form isn't a level layer.", "energies_eV": {"heaped less flat, for the whole cluster (positive if flat is lower)": {"r²SCAN+rVV10": 0.15, "HSE06+D3(BJ)": 0.19}, "binding per atom, against lone adatoms": {"r²SCAN+rVV10": 1.3, "PBEsol": 2.33, "rev-vdW-DF2": 2.2, "HSE06+D3(BJ)": 1.15}, "binding of the last atom, against a lone adatom": {"r²SCAN+rVV10": 2.59, "PBEsol": 4.66, "rev-vdW-DF2": 4.39, "HSE06+D3(BJ)": 2.31}, "energy per atom over the bulk metal": {"r²SCAN+rVV10": 4.45, "PBEsol": 4.64, "rev-vdW-DF2": 4.31}, "binding per atom, against free atoms": {"r²SCAN+rVV10": 1.54, "PBEsol": 2.48, "rev-vdW-DF2": 2.45, "HSE06+D3(BJ)": 1.53}}, "agreement_on_the_sign": {"heaped less flat, for the whole cluster (positive if flat is lower)": "all 2 methods agree", "binding per atom, against lone adatoms": "all 4 methods agree"}, "changes_of_form": ["In PBEsol the heaped cluster became flat.", "In rev-vdW-DF2 the heaped cluster became flat."], "structures_in_r²SCAN+rVV10": {"surface_cell_ang": [[12.5, 0.0], [6.25, 10.82]], "flat": {"shape": "a line", "raised_atoms": 0, "distances_between_neighbours_ang": [2.01], "each_atom's_nearest_in_the_slab_ang": ["B 3.89", "N 2.61, B 2.98"], "heights_over_the_clean_slab's_highest_atom_but_H_ang": [3.65, 2.69], "largest_move_of_a_slab_atom_but_H_ang": 0.08, "bader_charge_e": 0.08, "atoms'_Hirshfeld_moments_muB": [2.6, -2.4], "moment_of_the_cell_muB": 0.0, "highest_filled_and_lowest_empty_level_on_the_mesh_from_the_vacuum_eV": [-4.33, -2.15], "binding_within_the_cluster_lifted_off_and_frozen_eV": 2.59, "binding_of_that_frozen_cluster_to_the_slab_eV": 0.5, "distance_to_its_periodic_image_ang": 11.0, "atoms_from_its_middle_ang": ["Mo 0.75 0.47 0.48", "Mo -0.75 -0.47 -0.48"], "nearest_slab_atoms_ang": ["N -0.63 -0.40 -3.09", "B -1.89 -1.13 -3.15", "B -0.63 1.06 -3.15", "B 0.63 -1.12 -3.15"]}, "heaped": {"shape": "a line", "raised_atoms": 1, "distances_between_neighbours_ang": [2.02], "each_atom's_nearest_in_the_slab_ang": ["N 4.90", "N 3.08, B 3.11, B 3.13, N 3.15, N 3.17, B 3.19"], "heights_over_the_clean_slab's_highest_atom_but_H_ang": [4.77, 2.76], "largest_move_of_a_slab_atom_but_H_ang": 0.03, "bader_charge_e": 0.06, "atoms'_Hirshfeld_moments_muB": [2.6, -2.5], "moment_of_the_cell_muB": 0.0, "highest_filled_and_lowest_empty_level_on_the_mesh_from_the_vacuum_eV": [-4.32, -1.88], "binding_within_the_cluster_lifted_off_and_frozen_eV": 2.58, "binding_of_that_frozen_cluster_to_the_slab_eV": 0.35, "distance_to_its_periodic_image_ang": 12.4, "atoms_from_its_middle_ang": ["Mo -0.04 0.12 1.00", "Mo 0.04 -0.12 -1.00"], "nearest_slab_atoms_ang": ["N 0.07 1.23 -3.77", "B -1.19 0.51 -3.79", "B 1.32 0.51 -3.79", "N -1.18 -0.94 -3.78", "N 1.32 -0.94 -3.79", "B 0.07 -1.67 -3.79"]}}, "states_in_HSE06+D3(BJ)": {"flat": {"moment_of_the_cell_muB": 0.0, "highest_filled_and_lowest_empty_level_on_the_mesh_from_the_vacuum_eV": [-4.4, -2.08]}, "heaped": {"moment_of_the_cell_muB": 0.0, "highest_filled_and_lowest_empty_level_on_the_mesh_from_the_vacuum_eV": [-4.41, -1.82]}, "clean slab": {"band_edges_from_the_vacuum_on_a_3x3_mesh_through_Gamma_eV": [-6.57, -0.9]}, "D3's_part_of_heaped_less_flat_which_can_jump_with_coordination_eV": 0.14}, "lone_adatom": {"binding_against_the_free_atom_eV": {"r²SCAN+rVV10": 0.25, "PBEsol": 0.15, "rev-vdW-DF2": 0.26, "HSE06+D3(BJ)": 0.38}, "in_r²SCAN+rVV10": {"each_atom's_nearest_in_the_slab_ang": ["N 3.07, B 3.21, B 3.45, B 3.50"], "heights_over_the_clean_slab's_highest_atom_but_H_ang": [3.02], "largest_move_of_a_slab_atom_but_H_ang": 0.02, "bader_charge_e": 0.06, "atoms'_Hirshfeld_moments_muB": [5.7], "moment_of_the_cell_muB": 6.0, "highest_filled_and_lowest_empty_level_on_the_mesh_from_the_vacuum_eV": [-4.48, -1.51]}}, "free_atom's_unpaired_electrons": {"r²SCAN+rVV10": 6.0, "PBEsol": 6.0, "rev-vdW-DF2": 6.0, "HSE06+D3(BJ)": 6.0}, "bulk_metal_cohesive_energy_eV": {"r²SCAN+rVV10": 5.99, "PBEsol": 7.12, "rev-vdW-DF2": 6.76}, "clean_slab_in_r²SCAN+rVV10": {"band_edges_from_the_vacuum_on_a_3x3_mesh_through_Gamma_eV": [-6.04, -0.84]}, "run_times": ["relaxations with a learned potential, and not DFT, 5 runs (51 to 52 atoms): 1 to 11 s each on one shared H100.", "search for a cluster's structures on the learned potential PET-MAD-S v1.6.0, 2 runs (51 to 52 atoms): 74 to 300 s each on 8 vCPUs (AMD EPYC, Intel Xeon).", "search for a cluster's structures on the learned potential PET-OMat-S v1.0.0, 2 runs (51 to 52 atoms): 84 to 162 s each on 8 vCPUs (AMD EPYC, Intel Xeon).", "r²SCAN+rVV10 points of a first look at a cluster, in the DFT code, 8 runs (51 to 52 atoms): 48 to 131 s each on 8 vCPUs (AMD EPYC, Intel Xeon).", "r²SCAN+rVV10 points of a first look at a cluster (first steps chosen on PET-MAD-S v1.6.0, corrected to them), in the DFT code, 5 runs (51 to 52 atoms): 84 to 153 s each on 8 vCPUs (AMD EPYC).", "r²SCAN+rVV10 points of a first look at a cluster (first steps chosen on PET-OMat-S v1.0.0, corrected to them), in the DFT code, 5 runs (51 to 52 atoms): 58 to 156 s each on 8 vCPUs (AMD EPYC, Intel Xeon).", "r²SCAN+rVV10 points that relax a cluster, in the DFT code, 5 runs (52 atoms): 82 to 553 s each on 8 vCPUs (AMD EPYC, Intel Xeon).", "r²SCAN+rVV10 points that relax a cluster (first steps chosen on PET-MAD-S v1.6.0, corrected to them), in the DFT code (52 atoms): 188 s on 8 vCPUs (AMD EPYC).", "r²SCAN+rVV10 points that relax a cluster, with the search for lower states, in the DFT code, 4 runs (51 to 52 atoms): 160 to 632 s each on 16 vCPUs (AMD EPYC, Intel Xeon).", "PBEsol points that relax a cluster, with the search for lower states, in the DFT code, 2 runs (52 atoms): 212 to 280 s each on 16 vCPUs (AMD EPYC, Intel Xeon).", "rev-vdW-DF2 points that relax a cluster, with the search for lower states, in the DFT code, 3 runs (52 atoms): 231 to 970 s each on 16 vCPUs (Intel Xeon).", "HSE06+D3(BJ) single point of a cluster on its slab, with the search for lower states, in the DFT code, 3 runs (51 to 52 atoms): 204 to 322 s each on 32 vCPUs (AMD EPYC).", "r²SCAN+rVV10 single points of a cluster lifted off its slab, with the search for lower states, in the DFT code, 2 runs (2 atoms): 100 to 149 s each on 8 vCPUs (AMD EPYC, Intel Xeon).", "r²SCAN+rVV10 scan of a sheet's lattice constant in the DFT code (2 atoms): 7 s on 8 vCPUs (AMD EPYC).", "r²SCAN+rVV10 relaxation of a clean slab (50 atoms): 45 s on 16 vCPUs (AMD EPYC).", "test of whether clusters break a slab's bonds, on the learned potential PET-MAD-S v1.6.0 (54 atoms): 138 s on 4 vCPUs (AMD EPYC).", "test of whether clusters break a slab's bonds, on the learned potential PET-OMat-S v1.0.0 (54 atoms): 105 s on 4 vCPUs (AMD EPYC).", "drawing of a cluster's random starts, 14 runs (51 to 56 atoms): 2 to 3 s each on 4 vCPUs (AMD EPYC).", "r²SCAN+rVV10 points that relax a cluster (first steps chosen on PET-OMat-S v1.0.0, corrected to them), in the DFT code, 2 runs (51 atoms): 53 to 75 s each on 8 vCPUs (AMD EPYC).", "r²SCAN+rVV10 points that relax a cluster, with the search for lower states (first steps chosen on PET-OMat-S v1.0.0, corrected to them), in the DFT code (51 atoms): 77 s on 16 vCPUs (AMD EPYC).", "PBEsol scan of a sheet's lattice constant in the DFT code (2 atoms): 7 s on 8 vCPUs (AMD EPYC).", "PBEsol relaxation of a clean slab, 2 runs (50 atoms): 6 to 28 s each on 16 vCPUs (AMD EPYC).", "PBEsol points that relax a cluster, with the search for lower states (first steps chosen on PET-OMat-S v1.0.0, corrected to them), in the DFT code (51 atoms): 71 s on 16 vCPUs (AMD EPYC).", "rev-vdW-DF2 scan of a sheet's lattice constant in the DFT code (2 atoms): 8 s on 8 vCPUs (AMD EPYC).", "rev-vdW-DF2 relaxation of a clean slab, 2 runs (50 atoms): 8 to 46 s each on 16 vCPUs (AMD EPYC).", "rev-vdW-DF2 points that relax a cluster, with the search for lower states (first steps chosen on PET-OMat-S v1.0.0, corrected to them), in the DFT code (51 atoms): 47 s on 16 vCPUs (AMD EPYC).", "r²SCAN+rVV10 single point of a clean slab, with the search for lower states, in the DFT code (50 atoms): 43 s on 16 vCPUs (AMD EPYC).", "r²SCAN+rVV10 states of a free atom in the DFT code (1 atoms): 32 s on 8 vCPUs (AMD EPYC).", "r²SCAN+rVV10 relaxation of a bulk metal in the DFT code (1 atoms): 11 s on 8 vCPUs (AMD EPYC).", "r²SCAN+rVV10 single point of a clean slab, for its band edges, in the DFT code (50 atoms): 10 s on one H200.", "PBEsol single point of a clean slab, with the search for lower states, in the DFT code (50 atoms): 32 s on 16 vCPUs (AMD EPYC).", "PBEsol states of a free atom in the DFT code (1 atoms): 13 s on 8 vCPUs (AMD EPYC).", "PBEsol relaxation of a bulk metal in the DFT code (1 atoms): 8 s on 8 vCPUs (AMD EPYC).", "rev-vdW-DF2 single point of a clean slab, with the search for lower states, in the DFT code (50 atoms): 36 s on 16 vCPUs (AMD EPYC).", "rev-vdW-DF2 states of a free atom in the DFT code (1 atoms): 24 s on 8 vCPUs (AMD EPYC).", "rev-vdW-DF2 relaxation of a bulk metal in the DFT code (1 atoms): 8 s on 8 vCPUs (AMD EPYC).", "HSE06+D3(BJ) single point of a clean slab, with the search for lower states, in the DFT code (50 atoms): 21 s on one H100.", "HSE06+D3(BJ) states of a free atom in the DFT code (1 atoms): 25 s on 8 vCPUs (AMD EPYC).", "HSE06+D3(BJ) single point of a clean slab, for its band edges, in the DFT code (50 atoms): 11 s on one H200."]}